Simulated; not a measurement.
{"formula": "Al2GeO5", "space_group": "P-1", "property": "effective masses", "method": {"name": "r²SCAN without spin–orbit coupling or phonons, as the bare bands' conductivity masses, averaged over each edge's carriers at 300 K", "program": "The DFT code and BoltzTraP2 26.3.1", "known_error": "In our tests against HSE06 with spin–orbit coupling, r²SCAN's mean masses were 8% off for the electrons of 12 semiconductors and 13% off for the holes of nine, which were mostly too light."}, "notes": ["A carrier's mass is the harmonic mean over directions.", "The distance to the next band is the least at one k-point, among the states within 0.1 eV of the edge.", "Coordinates of k are in the reciprocal axes of the conventional cell.", "The remaining notes are on the crystal's structure and ground state.", "The gap in r²SCAN is typically 20 to 30% too narrow, by our tests."], "values": {"electron_mass_mₑ": 0.44, "electron_masses_by_direction_mₑ": {"at 18° from the normal to the ac plane": 0.43, "at 18° from c": 0.44, "at 8° from a": 0.44}, "electron_density_of_states_mass_mₑ": 0.43, "effective_density_of_conduction_states_at_300_K_per_cm3": 7e+18, "conduction_bottom_at": "Γ", "distance_to_the_next_conduction_band_eV": 1.76, "hole_mass_mₑ": 2.9, "hole_masses_by_direction_mₑ": {"at 10° from the normal to the ac plane": 1.6, "at 21° from c": 3.8, "at 19° from a": 7.4}, "hole_density_of_states_mass_mₑ": 4.9, "effective_density_of_valence_states_at_300_K_per_cm3": 2.7e+20, "valence_top_at": "near k = (−0.28, 0.22, 0.19)", "distance_to_the_next_valence_band_eV": 0.07}, "structure": {"cell": {"a": 5.641, "b": 7.262, "c": 8.03, "alpha": 73.91, "beta": 89.86, "gamma": 78.86}, "sites": [["Al", "2i", 0.0446, 0.3177, 0.2971], ["Al", "2i", 0.1409, 0.9025, 0.3898], ["Al", "2i", 0.3392, 0.1078, 0.0885], ["Al", "2i", 0.4484, 0.7083, 0.6974], ["Ge", "2i", 0.2059, 0.7015, 0.066], ["Ge", "2i", 0.309, 0.2944, 0.6679], ["O", "2i", 0.048, 0.2918, 0.0597], ["O", "2i", 0.0583, 0.2833, 0.5475], ["O", "2i", 0.1367, 0.8826, 0.631], ["O", "2i", 0.1639, 0.8989, 0.159], ["O", "2i", 0.2519, 0.5117, 0.7326], ["O", "2i", 0.258, 0.4882, 0.2438], ["O", "2i", 0.3215, 0.1185, 0.3183], ["O", "2i", 0.3732, 0.1029, 0.8625], ["O", "2i", 0.4425, 0.7256, 0.4607], ["O", "2i", 0.4465, 0.7171, 0.9284]], "relaxed_in": "r²SCAN", "starting_structure": "a guess, made by putting other elements into another crystal's structure, and relaxing or resizing it with learned potentials"}, "ground_state": {"method": "r²SCAN", "program": "dft", "energy_above_hull_meV_per_atom": 0, "magnetic_order": "none"}, "run_times": {"this_property": ["r²SCAN single point with band energies, 6 runs (32 atoms, 36 k-points): from 6 s (bands at 1 k-point) to 23 s (bands at 320 k-points) on 16 vCPUs (AMD EPYC), summing to 1.8 min.", "BoltzTraP2, band interpolation and Boltzmann transport (32 atoms, 7 bands, 621 irreducible k-points): 15 s on 4 vCPUs (Intel Xeon).", "Together these used 30 vCPU-minutes."]}}